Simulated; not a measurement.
{"series": "The ideal strength of C11b crystals in biaxial tension in (1 0 0)", "what_changes": "the crystal", "about": "These values are gathered from the members' own records, and the series may have further members that aren't given here. A pair of members is compared in the methods that have both. The methods disagree on it if two put it in opposite orders, each by more than any stated margin, and it's otherwise too close to tell if one is within that margin. Signs are counted likewise. A percentage is null where the mean size is within the margin. Agreement between methods doesn't show that they're right.", "quantities": [{"quantity": "the peak stress, in GPa", "methods_and_checks": ["The ideal strength is the first peak of the true stress against the engineering strain, along a path that keeps the cell's periodicity and the symmetry that the load leaves. It is an upper bound for a crystal with no defects, and real ones usually fail far below it. Each functional followed its own path in VASP 6.6.1 (a patched build). Values of this sort haven't been checked against measurements."], "members": [{"member": "C11b MoSi2", "note": "In r²SCAN the path becomes unstable at about 8.9% strain and 29.3 GPa, which is 92% of its highest stress, by a soft phonon at q = (0.5, 0, 0.5). Beyond that the crystal would leave this path. It may fail there, or turn into a less symmetric form that carries more, which wasn't followed.", "r2SCAN": 31.8, "PBEsol": 30.6, "RPBE": 28.0}, {"member": "C11b WSi2", "note": "In r²SCAN the path becomes unstable at about 8.2% strain and 29.6 GPa, which is 90% of its highest stress, by a soft phonon at q = (0.5, 0, 0.5). Beyond that the crystal would leave this path. It may fail there, or turn into a less symmetric form that carries more, which wasn't followed.", "r2SCAN": 32.8, "PBEsol": 31.1, "RPBE": 28.6}], "agreement": {"margin": 0.2, "all methods": {"on_each_member's_sign": {"agree": 2, "disagree": 0}, "on_each_pair's_order": {"agree": 1, "disagree": 0}}, "PBEsol against r2SCAN": {"on_each_member's_sign": {"agree": 2, "disagree": 0}, "on_each_pair's_order": {"agree": 1, "disagree": 0}, "mean_difference": -1.45, "mean_absolute_difference_as_percent_of_the_mean_size": 4.5, "mean_absolute_difference_in_changes_between_members_as_percent_of_their_mean_size": 50.0}, "RPBE against r2SCAN": {"on_each_member's_sign": {"agree": 2, "disagree": 0}, "on_each_pair's_order": {"agree": 1, "disagree": 0}, "mean_difference": -4.0, "mean_absolute_difference_as_percent_of_the_mean_size": 12.4, "mean_absolute_difference_in_changes_between_members_as_percent_of_their_mean_size": 40.0}}}, {"quantity": "the strain at the peak, in per cent", "methods_and_checks": ["The ideal strength is the first peak of the true stress against the engineering strain, along a path that keeps the cell's periodicity and the symmetry that the load leaves. It is an upper bound for a crystal with no defects, and real ones usually fail far below it. Each functional followed its own path in VASP 6.6.1 (a patched build). Values of this sort haven't been checked against measurements."], "members": [{"member": "C11b MoSi2", "note": "In r²SCAN the path becomes unstable at about 8.9% strain and 29.3 GPa, which is 92% of its highest stress, by a soft phonon at q = (0.5, 0, 0.5). Beyond that the crystal would leave this path. It may fail there, or turn into a less symmetric form that carries more, which wasn't followed.", "r2SCAN": 12.0, "PBEsol": 12.0, "RPBE": 12.0}, {"member": "C11b WSi2", "note": "In r²SCAN the path becomes unstable at about 8.2% strain and 29.6 GPa, which is 90% of its highest stress, by a soft phonon at q = (0.5, 0, 0.5). Beyond that the crystal would leave this path. It may fail there, or turn into a less symmetric form that carries more, which wasn't followed.", "r2SCAN": 11.4, "PBEsol": 11.2, "RPBE": 11.2}], "agreement": {"margin": 2.0, "all methods": {"on_each_member's_sign": {"agree": 2, "disagree": 0}, "on_each_pair's_order": {"agree": 0, "disagree": 0, "too_close_to_tell": 1}}, "PBEsol against r2SCAN": {"on_each_member's_sign": {"agree": 2, "disagree": 0}, "on_each_pair's_order": {"agree": 0, "disagree": 0, "too_close_to_tell": 1}, "mean_difference": -0.1, "mean_absolute_difference_as_percent_of_the_mean_size": 0.9, "mean_absolute_difference_in_changes_between_members_as_percent_of_their_mean_size": null}, "RPBE against r2SCAN": {"on_each_member's_sign": {"agree": 2, "disagree": 0}, "on_each_pair's_order": {"agree": 0, "disagree": 0, "too_close_to_tell": 1}, "mean_difference": -0.1, "mean_absolute_difference_as_percent_of_the_mean_size": 0.9, "mean_absolute_difference_in_changes_between_members_as_percent_of_their_mean_size": null}}}]}